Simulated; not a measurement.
{"formula": "LaAg2GaGe", "space_group": "P4/nmm", "property": "Bader charges", "method": {"name": "r²SCAN, with Bader's analysis of the density", "program": "our DFT code", "known_error": "In our tests on over 100 crystals, our DFT code's and VASP's mean charges of an element differed by 0.01 e in the median, and by about 0.3 e at most, in perchlorates, where our DFT code's match a calculation with all the electrons."}, "notes": ["Sites are numbered by element in the order of the structure's list, and are given only where an element's atoms differ by 0.05 e or more.", "A Bader charge is not an oxidation state: in a salt it's usually smaller, and in an alloy it also counts how the atoms share the space.", "Our own script averages the atoms' charges, and gives any maximum of the density on a bond between two like atoms of a non-metal or metalloid to those atoms.", "Electrons between the atoms, as in an electride, count as an atom's unless the density has a maximum there."], "structure": {"origin_choice": 2, "cell": {"a": 4.376, "c": 10.996}, "sites": [["La", "2c", 0.25, 0.25, 0.2441], ["Ag", "2a", 0.75, 0.25, 0], ["Ag", "2c", 0.25, 0.25, 0.6301], ["Ga", "2b", 0.75, 0.25, 0.5], ["Ge", "2c", 0.25, 0.25, 0.8606]], "relaxed_in": "r²SCAN", "starting_structure": "a guess, made by putting other elements into a known structure and scaling its cell"}, "values": {"mean_charges_e": {"La": 1.58, "Ag": -0.53, "Ga": 0.01, "Ge": -0.53}, "charges_of_unlike_sites_e": {"Ag1": -0.3, "Ag2": -0.76}, "mean_basin_volumes_Å3": {"La": 23.1, "Ag": 21.1, "Ga": 18.6, "Ge": 21.2}}, "ground_state": {"method": "r²SCAN", "program": "our DFT code", "energy_above_hull_meV_per_atom": 54, "magnetic_order": "none"}, "run_times": {"this_property": ["Our DFT code, r²SCAN single point with Bader charges (10 atoms, 384 k-points): 28 s on 4 vCPUs (AMD EPYC)."]}}